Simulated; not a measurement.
{"formula": "RhCl4F6", "space_group": "P2_1/c", "property": "magnetic ground state among collinear orders", "method": {"name": "r²SCAN+rVV10", "program": "dft", "known_error": "On insulators without a U in our tests, it told rightly whether a magnet has a net moment or is an antiferromagnet in 124 of 135, missed measured ordered moments by 0.4 μB on average, and gave an order to 9 of 22 that really have none. Its competing phases and elements may have used any of our builds. Put on one zero, their energies agreed within 0.13 meV per atom in nine of ten, but about one magnetic run in fifty ended in another state."}, "notes": ["The moments are spins alone, and a site's is that within a sphere whose radius is about 0.4 of its atom's shortest bond. That holds only a third to three quarters of a 4d or 5d ion's spin.", "A label such as Cl1 counts that element's sites, in the structure's order.", "Without a U, the gap in r²SCAN+rVV10 of a compound with moments on an open d shell can be several times too narrow."], "caution": "Some of these results are doubtful; see the notes after them.", "values": {"magnetic_order": "antiferromagnetic", "kind_of_order_is_decided_in_this_method": true, "net_moment_μB_per_formula_unit": 0.0, "site_moments_μB": {"Rh": [0.96, -0.96], "Cl1": [0.15, -0.15], "Cl2": [0.14, -0.14], "F1": [0.06, -0.06], "F2": [0.07, -0.07], "F3": [0.18, -0.18]}, "list_of_orders": [{"order": "the ground state's order (spins opposed in all of the Rh–Rh pairs at 4.96 Å, half at 6.29 Å and none at 7.23 Å)", "energy_meV_per_magnetic_atom": -0.8}, {"order": "parallel spins", "energy_meV_per_magnetic_atom": 0}, {"order": "spins opposed in none of the Rh–Rh pairs at 4.96 Å, half at 6.29 Å and none at 7.23 Å", "energy_meV_per_magnetic_atom": 2.4}, {"order": "spins opposed in all of the Rh–Rh pairs at 4.96 Å, half at 6.29 Å and all at 7.23 Å", "energy_meV_per_magnetic_atom": 4.0}]}, "structure": {"cell": {"a": 4.941, "b": 10.268, "c": 7.254, "beta": 87.49}, "sites": [["Rh", "2a", 0, 0, 0], ["Cl", "4e", 0.2495, 0.1276, 0.4513], ["Cl", "4e", 0.4616, 0.6451, 0.8741], ["F", "4e", 0.1143, 0.6444, 0.638], ["F", "4e", 0.1412, 0.5786, 0.2807], ["F", "4e", 0.3179, 0.0865, 0.0329]], "relaxed_in": "r²SCAN+rVV10", "starting_structure": "a guess, made by putting other elements into another crystal's structure, and relaxing or resizing it with learned potentials"}, "ground_state": {"method": "r²SCAN+rVV10", "program": "dft", "energy_above_hull_meV_per_atom": 0}, "notes_on_the_results": {"notes": ["By their coarse meshes of k-points, the list's energies can be several meV off.", "Spins are opposed in all of the Rh–Rh pairs at 4.94 Å and in half at 6.29 Å. The spins form (110) layers 2.2 Å apart, two up and two down.", "This is the lowest state found from ten collinear starts. The list's distances and energies, per Rh, are from rougher runs with fewer k-points, on the structure relaxed from parallel spins. With the two compared states relaxed and with the full k-points, this state lies 5.9 meV per Rh below parallel spins. The list leaves out further states, from +4.7 up.", "The ground state leaves out spin–orbit coupling, which is strong on Rh, and can change or remove the moments, and with them the order and any gap."]}}